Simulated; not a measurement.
{"film": "amorphous In–Ga–Zn oxide (In:Ga:Zn = 2:1:3)", "defect": "an oxygen vacancy", "series": "Oxygen vacancies in amorphous In–Ga–Zn oxide (In:Ga:Zn = 2:1:3), from site to site", "method": "Plane-wave PAW DFT in our DFT code, at the one k-point (¼, ¼, ¼) and at the film's own fixed lattice. r²SCAN found the structures, with the middle of a smooth cutoff at 330 eV in the searches and then at 540 eV. HSE06, DD-PBE0 and HISS are single points at those structures, at 510 eV. DD-PBE0 has 1/ε∞ = 0.26 of exact exchange, by the film's calculated ε∞, and HISS is a double range-separated hybrid. An even number of electrons was relaxed without spin, and then tested for a lower magnetic state in r²SCAN, but in the hybrids only at saddles with a narrow gap. \"HSE06, relaxed\" is no single point, but has each structure converged again in HSE06. At each charge DFT relaxed starting structures about the site, and for a full shell that stayed there a learned potential proposed more. The lowest form at the site was taken, which needn't be the lowest in the cell. Where hops were searched, it then settled, step by step, into any lower minimum that it reaches with its electrons kept, either over less than 0.2 eV or, if that minimum is no hop away, by a way no higher than its lowest hop. Values are for the settled form unless they say otherwise. A vacancy lies at that O site of the perfect film which is left over when all O are matched to those by the least movement, so it can move while trapped electrons stay on some of the same metals. An ionised one often settles at another site, and its main level then includes that move. Annealing, which wasn't done, would let an ionised one find lower sites and the glass close up further about it, and so raise its levels. A hop moves an O or H by over 1.5 Å to another site, or changes what an H is bonded to. It keeps any trapped electrons at every minimum and saddle on its way, and in r²SCAN has a barrier back of at least 0.15 eV. Its barrier is r²SCAN's highest saddle over the start, with no zero-point energy or correction for images. Where it has several, those within 0.1 eV of that one were tested too, and some lower ones, as where its prefactor is large. Its rate adds the waiting time over any of them that lengthens the wait by a quarter or more in some method. An untested one may still be the slowest. A rate is along that one way, and counts no time in any minimum but the start. A hop's end may fall further. A single hop may be undone, so these aren't the activation energies of diffusion. Climbing-image nudged elastic bands (NEBs) ran towards the likeliest neighbouring minima. A saddle was sought at each hump, and any that converged was relaxed down both sides, until saddles, or NEBs with no hump, joined the two ends, or a few rounds had run. The lowest hops found are given, with each sort of end in turn. Rates are from harmonic transition-state theory with quantum modes and no thermal expansion, times Skodje and Truhlar's tunnelling factor for a parabolic barrier. A prefactor is one saddle's rate divided by exp(−barrier/kT), so it includes the zero-point energy, which the barrier leaves out. Every method's rate has r²SCAN's prefactor, in which any other mode within 15 cm⁻¹ of zero counts as 15. The modes are the whole cell's, at the lower cutoff. Structures and charges are r²SCAN's. In, Ga and Zn count as bonded to O within 2.65, 2.35 and 2.5 Å, and to H within 2.45, 2.2 and 2.25. A bond to O is broken or made if it passes that by 0.15 Å on both sides. Coordinates are in Å from the O, the vacant site, the H or the middle of two H.", "film's_making": "The film is modelled by 7 cubic, periodic and stoichiometric cells of 162 atoms, with no surface and no hydrogen of their own. A learned potential cooled each from a melt, at 10 K/ps from 1,900 to 700 K, at no pressure. 3 more of this film's cells were dropped for beginning to crystallise. r²SCAN relaxed the cells to zero pressure, though a cube keeps a shear stress of about 1 GPa, and aged them: it put a vacancy (neutral, and +2) or a proton at each O, or a hydride beside each metal atom, relaxed, undid that and relaxed again, and kept any form that was over 0.04 eV lower with no O–O or metal–metal bond. A wider search can still find lower ones. A sputtered or ALD film isn't made so, and its structure may differ.", "known_errors": "At 34 sites r²SCAN's search was repeated with twice the effort and another seed. Of their 50 lowest barriers, 37 stayed within 0.05 eV. The rest moved by a median of 24%, and three several-fold, mostly as the defect began in another form. At the full cutoff and with opposite finite differences, 12 hops' r²SCAN prefactors moved by 0.08 of a decade (root mean square; 20%), but the harmonic approximation itself wasn't tested. Converged again in cells eight times as large, in r²SCAN at the lower cutoff, 61 barriers moved by 0.10 eV (root mean square; 12% of their mean), and most where the defect rearranges the film widely. Nine more had saddles whose filled level lay over r²SCAN's conduction edge or within 0.3 eV of it, and at least four of those ionised. Even with their electrons kept at the defect, the nine fell by 25% on average (17% in HSE06 at those structures), and two by over 75%. At the same structures, 31 r²SCAN barriers differed in VASP by 0.05 eV (root mean square; 6%). Against the RPA at the same structures, 36 barriers of defects with H were on average 12% lower in r²SCAN, and 7 to 8% in HSE06 and DD-PBE0, while HISS's scattered by 12%. For 24 of bare vacancies, the root mean square difference was 5% in HSE06 and DD-PBE0, 10% in r²SCAN and 14% in HISS. ", "lab_check": "We found no measured barrier or rate that is known to be this defect's, so these values are unchecked. Models of films' anneals and transistors' drift that were built on like calculations have missed their tests against measurements.", "cell": {"atoms": "In24 Ga12 Zn36 O90", "side_Å": 12.63, "film's_density_g/cm³": 6.06}, "site": "cell 2, site 161 (InGa2Zn), an O that was chosen at random, apart from its cell's others", "charges": [{"charge": "+2", "start": {"vacant_O_site_in_the_perfect_film,_which_isn't_the_chosen_one": {"its_metals_(and_how_many_O_each_has)": "In at 2.13 Å (5 O), Zn at 2.16 Å (6 O), In at 2.18 Å (5 O), Zn at 2.25 Å (5 O)", "Bader_charge_e": -1.29, "electron's_potential_energy_over_the_mean_at_O_eV": 0.45}}, "search": "20 relaxations at neighbouring places, 49 NEBs and 39 saddles", "hops": [{"hop": "the vacancy moves", "saddles_on_the_way": 2, "film's_change": {"furthest_move": "O by 2.58 Å", "move_over_0.5_Å": "1 O, 2 In and 1 Zn", "bonds_broken": "2 In–O and 1 Zn–O", "bonds_made": "4 In–O"}, "saddle": {"its_unstable_mode_moves_most": "O", "moving_O's_metals": "Zn at 1.87 Å (4 O), Zn at 1.88 Å (5 O), In at 2.11 Å (5 O)", "atoms_within_3.5_Å_of_the_moving_O_xyz": "O 0.00 0.00 0.00; Zn 0.60 -0.63 -1.66; Zn 0.56 1.62 0.78; In -2.09 0.06 -0.25; O -1.40 1.84 1.28; O -1.36 -1.58 -1.62; O -2.02 -1.45 1.29; In -0.18 -1.65 2.59; O 2.33 1.87 -0.82; O 2.09 -1.90 -1.30; In -1.29 -2.99 -0.05; O 2.01 1.79 2.03; O 0.98 0.34 -3.33", "imaginary_wavenumber_cm⁻¹": 56}, "end": {"metals_about_the_emptied_site": "InZn3"}, "end_over_the_start_eV": {"r²SCAN": 0.74, "HSE06": 0.84, "DD-PBE0": 0.84, "HISS": 0.91, "HSE06, relaxed": 0.83}, "barrier_eV": {"r²SCAN": 1.04, "HSE06": 1.14, "DD-PBE0": 1.15, "HISS": 1.28, "HSE06, relaxed": 1.1}, "barrier's_range_across_methods": {"eV": 0.23, "percent_of_their_mean": 20}, "zero-point_change_eV": -0.02, "rates": {"100 °C": {"prefactor_THz": 35.0, "log10_of_the_rate_per_second": {"r²SCAN": -0.6, "HSE06": -1.9, "DD-PBE0": -2.0, "HISS": -3.7, "HSE06, relaxed": -1.3}, "range_in_decades": 3.2}, "250 °C": {"prefactor_THz": 36.0, "log10_of_the_rate_per_second": {"r²SCAN": 3.5, "HSE06": 2.5, "DD-PBE0": 2.4, "HISS": 1.2, "HSE06, relaxed": 3.0}, "range_in_decades": 2.3}, "400 °C": {"prefactor_THz": 36.0, "log10_of_the_rate_per_second": {"r²SCAN": 5.7, "HSE06": 5.0, "DD-PBE0": 4.9, "HISS": 4.0, "HSE06, relaxed": 5.4}, "range_in_decades": 1.8}}}, {"hop": "the vacancy moves", "saddles_on_the_way": 2, "film's_change": {"furthest_move": "O by 2.66 Å", "move_over_0.5_Å": "2 O, 2 In, 1 Zn and 1 Ga", "bonds_broken": "4 In–O, 1 Ga–O and 1 Zn–O", "bonds_made": "1 In–O and 3 Zn–O"}, "saddle": {"its_unstable_mode_moves_most": "O", "moving_O's_metals": "Ga at 1.80 Å (4 O), In at 1.98 Å (4 O)", "atoms_within_3.5_Å_of_the_moving_O_xyz": "O 0.00 0.00 0.00; Ga 0.65 0.22 1.66; In -0.81 -1.34 -1.22; Zn 2.34 0.53 -0.75; O 1.97 1.47 1.33; O 0.41 -0.69 -2.81; O 1.42 2.10 -1.50; O -0.46 1.03 2.81; O 1.31 -1.24 2.56; Zn -0.01 1.44 -2.83; In -2.63 1.85 -0.21; O -1.80 1.94 -2.04; O -0.71 -3.03 1.22", "imaginary_wavenumber_cm⁻¹": 140}, "end": {"metals_about_the_emptied_site": "In2Ga"}, "end_over_the_start_eV": {"r²SCAN": 1.4, "HSE06": 1.35, "DD-PBE0": 1.35, "HISS": 1.36, "HSE06, relaxed": 1.32}, "barrier_eV": {"r²SCAN": 1.62, "HSE06": 1.52, "DD-PBE0": 1.51, "HISS": 1.47, "HSE06, relaxed": 1.5}, "barrier's_range_across_methods": {"eV": 0.15, "percent_of_their_mean": 10}, "zero-point_change_eV": 0.04, "other_saddles_that_slow_it": [{"over_r²SCAN's_highest_eV": {"r²SCAN": -0.13, "HSE06": 0.07, "DD-PBE0": 0.09, "HISS": 0.32}, "imaginary_wavenumber_cm⁻¹": 43, "zero-point_change_eV": -0.05, "prefactor_THz": {"100 °C": 29.0, "250 °C": 24.0, "400 °C": 23.0}}], "rates": {"100 °C": {"prefactor_THz": 1.2, "log10_of_the_rate_per_second": {"r²SCAN": -9.8, "HSE06": -8.6, "DD-PBE0": -8.6, "HISS": -10.7, "HSE06, relaxed": -8.4}, "range_in_decades": 2.3}, "250 °C": {"prefactor_THz": 1.5, "log10_of_the_rate_per_second": {"r²SCAN": -3.5, "HSE06": -2.6, "DD-PBE0": -2.6, "HISS": -3.8, "HSE06, relaxed": -2.4}, "range_in_decades": 1.4}, "400 °C": {"prefactor_THz": 1.6, "log10_of_the_rate_per_second": {"r²SCAN": 0.1, "HSE06": 0.7, "DD-PBE0": 0.7, "HISS": 0.0, "HSE06, relaxed": 0.8}, "range_in_decades": 0.9}}, "notes": ["Its rates count the other saddle given too, while the barrier and the prefactor beside them are those of r²SCAN's highest alone. A height over it is from single points at both saddles, as the search left them, with spin tested only at a narrow gap. Relaxed HSE06 takes HSE06's."]}, {"hop": "the vacancy moves", "saddles_on_the_way": 2, "film's_change": {"furthest_move": "O by 1.95 Å", "move_over_0.5_Å": "9 O, 2 In and 4 Zn", "bonds_broken": "6 In–O and 4 Zn–O", "bonds_made": "6 In–O and 7 Zn–O"}, "saddle": {"its_unstable_mode_moves_most": "O", "moving_O's_metals": "Zn at 1.92 Å (4 O), Zn at 2.08 Å (5 O), In at 2.08 Å (6 O)", "atoms_within_3.5_Å_of_the_moving_O_xyz": "O 0.00 0.00 0.00; Zn -1.05 -0.73 -1.43; Zn -1.66 0.92 0.84; In 2.08 0.15 -0.03; O -0.20 1.45 2.15; O -2.65 0.23 -0.88; O -0.22 -2.60 -1.11; In 0.55 -2.77 0.99; O 2.07 -0.55 -2.10; Zn 0.74 -0.24 2.99; O 2.21 -2.26 -0.12; In 0.27 3.11 0.67; O 2.56 -0.43 2.02; O 2.13 2.50 0.31; O -0.31 -1.95 2.69; O -0.87 -0.22 -3.29", "imaginary_wavenumber_cm⁻¹": 83}, "end": {"metals_about_the_emptied_site": "In3Zn"}, "end_over_the_start_eV": {"r²SCAN": 1.5, "HSE06": 1.52, "DD-PBE0": 1.52, "HISS": 1.58, "HSE06, relaxed": 1.51}, "barrier_eV": {"r²SCAN": 1.65, "HSE06": 1.64, "DD-PBE0": 1.64, "HISS": 1.65, "HSE06, relaxed": 1.64}, "barrier's_range_across_methods": {"eV": 0.02, "percent_of_their_mean": 1}, "zero-point_change_eV": 0.01, "rates": {"100 °C": {"prefactor_THz": 2.8, "log10_of_the_rate_per_second": {"r²SCAN": -9.9, "HSE06": -9.7, "DD-PBE0": -9.7, "HISS": -9.9, "HSE06, relaxed": -9.7}, "range_in_decades": 0.2}, "250 °C": {"prefactor_THz": 3.1, "log10_of_the_rate_per_second": {"r²SCAN": -3.4, "HSE06": -3.3, "DD-PBE0": -3.3, "HISS": -3.4, "HSE06, relaxed": -3.3}, "range_in_decades": 0.2}, "400 °C": {"prefactor_THz": 3.3, "log10_of_the_rate_per_second": {"r²SCAN": 0.1, "HSE06": 0.3, "DD-PBE0": 0.2, "HISS": 0.2, "HSE06, relaxed": 0.3}, "range_in_decades": 0.1}}}]}, {"charge": "0", "start": {"vacant_O_site_in_the_perfect_film": {"its_metals_(and_how_many_O_each_has)": "Ga at 1.84 Å (4 O), Zn at 2.00 Å (5 O), Ga at 2.15 Å (5 O), In at 2.18 Å (5 O)", "Bader_charge_e": -1.32, "electron's_potential_energy_over_the_mean_at_O_eV": -0.37}, "trapped_electrons": {"of_the_highest_filled_level": "Ga with 3 O has 20% (and gains 0.76 e), In with 4 O has 9% (and gains 0.30 e), Zn with 4 O has 6% (and gains 0.13 e)", "closest_of_those_metals": "Ga–In at 2.83 Å, against 3.34 in the perfect film"}}, "search": "14 relaxations at neighbouring places, 14 NEBs and 13 saddles", "ionising": "It can give electrons to the conduction band. In r²SCAN the lowest such way found has its top 0.25 eV over the start. That is only an upper bound, and has no rate, since the band lies well over its true edge at this k-point.", "hops": "None with a converged saddle and its electrons trapped all the way was found within about 3.5 eV, which doesn't show that there is none."}], "note_on_the_runs": "A run of rough relaxations has up to four, with the time of all and the steps of the longest.", "run_times": ["rough r²SCAN relaxations of a search, in our DFT code, 8 runs (161 atoms): 54 to 423 s each on 8 vCPUs (AMD EPYC).", "rough r²SCAN bands, with their saddles and descents, in our DFT code, 63 runs (161 atoms): 65 to 1,833 s each on 8 vCPUs (AMD EPYC, Intel Xeon).", "rough r²SCAN relaxations of a search, in our DFT code, 4 runs (161 atoms): 217 to 828 s each on 4 vCPUs (AMD EPYC, Intel Xeon).", "r²SCAN saddle search and single point, in our DFT code, 4 runs (161 atoms): 200 to 627 s each on 8 vCPUs (AMD EPYC, Intel Xeon).", "single points in HSE06, DD-PBE0, HISS, with the search for lower states, in our DFT code, 6 runs (161 atoms): 37 to 65 s each on one H100.", "HSE06 saddle search and single point, in our DFT code, 3 runs (161 atoms): 30 to 59 s each on one H100.", "r²SCAN relaxation and single point, in our DFT code, 3 runs (161 atoms): 145 to 516 s each on 8 vCPUs (AMD EPYC, Intel Xeon).", "HSE06 relaxation and single point, in our DFT code, 3 runs (161 atoms): 23 to 35 s each on one H100.", "the whole cell's rough r²SCAN force constants, by finite differences, in our DFT code, 6 runs (161 atoms): 159 to 208 s each on one H100.", "single points in r²SCAN, HSE06, DD-PBE0, HISS, with the search for lower states, in our DFT code, 4 runs (161 atoms): 39 to 48 s each on one H100."]}